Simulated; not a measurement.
{"material": "Immm Sr₂PdO₃(001) on P6₃/mmc MoTe₂(0001)", "family": "junctions of semiconductors and insulators", "design": {"substrate": "MoTe2", "film": "Sr2PdO3", "fit": 1}, "method": "One abrupt interface between two stoichiometric slabs in vacuum, at 0 K, with the film strained to the substrate. Each crystal was relaxed beforehand in r²SCAN+rVV10 in VASP. The learned potential PET-MAD ranked its faces and endings, and with D3 chose the arrangement, and but for a ferromagnet set the film's thinning and inner displacements and each slab's far face, which DFT holds as they are. r²SCAN+rVV10 in our DFT code (PAW, 480 eV, dipole correction) relaxed up to 6 Å on each side of the interface, and the same atoms of each slab alone, for up to three pairs of endings. The values are those of the pair with the highest work of separation less what its two cuts cost in the potential. Band edges are those of the unstrained bulk crystals in HSE06, plus any spin–orbit shift from r²SCAN in VASP, lined up by the atoms' potentials in each slab's middle, and followed to the interface along any field there.", "check_against_measurements": {"summary": "The valence offsets were compared with published measurements on 103 pairs, whatever face was measured, and the conduction offsets on 40, many of them derived from measured gaps. They were 0.91 and 0.93 eV off (root mean square). Half of the valence offsets were within 0.38 eV, but 19 missed by over 1 eV, and the worst by 3.9 eV. Sorted afterwards, those with a face that is said to be made neutral by a partly filled plane, or with a warning of a field, did no better than predicting no change, and those with a gap of over 6 eV were about 1.2 eV off. The work and the dipole are unchecked. About a fifth of the library was added after this comparison: most of its magnets, ordered alloys and semimetals, every crystal of over 24 atoms, and those with Pr, Nd or a noble gas.", "properties": {"valence offset": {"bar": "missed, with a mean error in a change of 0.92 eV, against a bar of 0.35 and 1.76 for predicting no change", "least_change_taken_as_resolved": "0.95 eV"}, "conduction offset": {"bar": "missed, with a mean error in a change of 0.70 eV, against a bar of 0.35 and 1.42 for predicting no change", "least_change_taken_as_resolved": "0.95 eV"}}}, "known_limit": "Our DFT code often warns that a k-mesh, which is shifted off Γ, lacks the crystal's symmetry. For 107 bulk crystals with that warning, the HSE06 gaps were within 0.1 eV of VASP's. Its effect on the slabs is untested.", "warnings": ["Nothing tests whether the two crystals would react, or whether this interface could be grown. Other faces, endings or oxygen contents can give very different values."], "caution": "Some of these results are doubtful; see the notes after them.", "substrate": {"formula": "MoTe2", "space_group": "P6_3/mmc", "lattice_lengths_A": [3.546, 3.546, 14.239], "face": "(0001)", "cells_in_the_ending": 1, "outer_planes_before_relaxing": "Te, Mo at 1.8 Å", "hse06_gap_eV": 1.21, "spin_orbit_coupling_included": true, "bare_ionisation_energy_eV": 5.14, "bare_electron_affinity_eV": 3.93}, "film": {"formula": "Sr2PdO3", "space_group": "Immm", "lattice_lengths_A": [3.518, 3.992, 12.779], "face": "(001)", "cells_in_the_ending": 1, "outer_planes_before_relaxing": "SrO, PdO at 2.0 Å", "hse06_gap_eV": 2.03, "spin_orbit_coupling_included": true, "bare_ionisation_energy_eV": 3.97, "bare_electron_affinity_eV": 1.94}, "fit": "3 cells of Sr₂PdO₃(001) on 4 of MoTe₂(0001), with [100] along [11-20], in 43.6 Å² and 120 atoms; the film is strained by +2.5% and +0.8% in the plane and −0.5% along its normal", "values": {"valence_offset_eV": 0.16, "conduction_offset_eV": 0.99, "work_of_separation_J_per_m2": 0.42, "shortest_distance_across_A": 3.32, "interface_dipole_eV": -1.0, "alignment": "staggered (type II), with the lower conduction edge in MoTe₂ and the higher valence edge in Sr₂PdO₃"}, "standard_errors": {"valence_offset_eV": 0.2, "conduction_offset_eV": 0.2}, "definitions": {"valence_offset_eV": "The film's valence edge less the substrate's.", "conduction_offset_eV": "The film's conduction edge less the substrate's.", "work_of_separation_J_per_m2": "The energy to part the interface into two relaxed slabs, with the film still strained.", "shortest_distance_across_A": "The shortest distance between an atom of the substrate and one of the film.", "interface_dipole_eV": "How far joining raises the film's levels against the substrate's, from where a common vacuum level puts them.", "standard_errors": "Rough allowances for tied endings, a field in a slab or charge in r²SCAN's bands. They aren't statistical, and leave out the method's own error."}, "search": ["the learned potential PET-MAD, with D3's dispersion, relaxed 32 placings, and has a work of separation of 0.51 J/m² for this one", "MoTe₂ ends, before relaxing and in one cell of its face, in Te, Mo at 1.8 Å", "Sr₂PdO₃ ends, before relaxing and in one cell of its face, in SrO, PdO at 2.0 Å"], "other_endings": [], "bonding": "shortest distance across 3.32 Å (O–Te, the film's atom first); contacts within 1.17 times their covalent radii and 0.7 Å of both atoms' shortest: Sr–Te 9.2 per nm² at 3.45–3.88 Å", "structure": {"cell_A": [[3.546, 0.0, 0.0], [0.0, 12.283, 0.0], [0.0, 0.0, 64.8]], "symbols": "Te Mo Te Te Mo Te Te Mo Te Te Mo Te Te Mo Te Te Mo Te Te Mo Te Te Mo Te Te Mo Te Te Mo Te Te Mo Te Te Mo Te Te Mo Te Te Mo Te Te Mo Te Te Mo Te O Sr Pd O Sr O O Sr Pd O Sr O O Sr Pd O Sr O O Sr Pd O Sr O O Sr Pd O Sr O O Sr Pd O Sr O O Sr Pd O Sr O O Sr Pd O Sr O O Sr Pd O Sr O O Sr Pd O Sr O O Sr Pd O Sr O O Sr Pd O Sr O", "substrate_atoms": 48, "positions_from_the_learned_potential_A": [[1.77, 1.02, 6.8], [3.54, 2.05, 8.59], [1.77, 1.02, 10.39], [0.0, 2.05, 13.86], [1.77, 1.02, 15.66], [0.0, 2.05, 17.45], [1.77, 1.02, 20.98], [0.0, 2.05, 22.78], [1.77, 1.02, 24.57], [0.01, 2.04, 28.07], [1.78, 1.0, 29.86], [0.01, 2.04, 31.63], [3.54, 4.09, 6.8], [1.77, 5.12, 8.59], [3.54, 4.09, 10.39], [1.77, 5.12, 13.86], [3.55, 4.09, 15.66], [1.77, 5.12, 17.45], [3.55, 4.09, 20.98], [1.77, 5.12, 22.78], [3.55, 4.09, 24.57], [1.78, 5.11, 28.07], [0.01, 4.1, 29.87], [1.78, 5.13, 31.66], [1.77, 7.17, 6.8], [3.54, 8.19, 8.59], [1.77, 7.16, 10.39], [0.0, 8.19, 13.86], [1.77, 7.17, 15.66], [0.0, 8.19, 17.45], [1.77, 7.17, 20.98], [0.0, 8.19, 22.78], [1.77, 7.17, 24.57], [0.01, 8.18, 28.06], [1.78, 7.16, 29.85], [0.01, 8.17, 31.65], [3.54, 10.24, 6.8], [1.77, 11.26, 8.59], [3.54, 10.24, 10.39], [1.77, 11.26, 13.86], [3.55, 10.24, 15.66], [1.77, 11.26, 17.45], [3.55, 10.24, 20.98], [1.77, 11.26, 22.78], [3.55, 10.24, 24.57], [1.78, 11.25, 28.06], [0.01, 10.22, 29.85], [1.78, 11.24, 31.65], [0.05, 9.96, 58.0], [1.82, 12.0, 57.84], [0.05, 9.96, 55.97], [0.05, 7.91, 56.03], [1.82, 7.91, 54.11], [0.05, 9.96, 53.93], [1.82, 7.91, 51.67], [0.05, 9.96, 51.5], [1.82, 7.91, 49.63], [1.82, 9.96, 49.63], [0.05, 9.96, 47.76], [1.82, 7.91, 47.59], [0.05, 9.96, 45.31], [1.82, 12.01, 45.14], [0.05, 9.96, 43.27], [0.05, 7.91, 43.27], [1.82, 7.91, 41.4], [0.05, 9.96, 41.23], [1.82, 11.99, 38.97], [0.07, 9.96, 38.77], [1.82, 12.0, 36.93], [1.88, 9.96, 36.82], [0.08, 9.97, 34.99], [1.82, 12.03, 34.93], [0.05, 5.87, 58.0], [1.82, 7.91, 57.84], [0.05, 5.86, 55.97], [0.05, 3.82, 56.03], [1.82, 3.82, 54.11], [0.05, 5.86, 53.93], [1.82, 3.82, 51.67], [0.05, 5.87, 51.5], [1.82, 3.82, 49.63], [1.82, 5.87, 49.63], [0.05, 5.87, 47.76], [1.82, 3.82, 47.59], [0.05, 5.87, 45.31], [1.82, 7.91, 45.14], [0.05, 5.87, 43.27], [0.05, 3.82, 43.27], [1.82, 3.82, 41.4], [0.05, 5.87, 41.23], [1.82, 7.92, 38.96], [0.05, 5.87, 38.77], [1.82, 7.91, 36.91], [1.85, 5.87, 36.84], [0.05, 5.86, 35.0], [1.81, 7.91, 34.9], [0.05, 1.77, 58.0], [1.82, 3.82, 57.84], [0.05, 1.77, 55.97], [0.05, 12.01, 56.03], [1.82, 12.01, 54.11], [0.05, 1.77, 53.93], [1.82, 12.01, 51.67], [0.05, 1.77, 51.5], [1.82, 12.01, 49.63], [1.82, 1.77, 49.63], [0.05, 1.77, 47.76], [1.82, 12.01, 47.59], [0.05, 1.77, 45.31], [1.82, 3.82, 45.14], [0.05, 1.77, 43.27], [0.05, 12.01, 43.27], [1.82, 12.01, 41.4], [0.05, 1.77, 41.23], [1.82, 3.84, 38.98], [0.04, 1.77, 38.79], [1.81, 3.82, 36.94], [1.82, 1.77, 36.92], [0.04, 1.77, 35.07], [1.82, 3.8, 34.93]], "relaxed_positions_A": [[1.77, 1.02, 6.8], [3.54, 2.05, 8.59], [1.77, 1.02, 10.39], [0.0, 2.05, 13.86], [1.77, 1.02, 15.66], [0.0, 2.05, 17.45], [1.77, 1.02, 20.98], [0.0, 2.05, 22.78], [1.77, 1.02, 24.57], [0.0, 2.05, 28.09], [1.78, 1.01, 29.87], [0.0, 2.04, 31.65], [3.54, 4.09, 6.8], [1.77, 5.12, 8.59], [3.54, 4.09, 10.39], [1.77, 5.12, 13.86], [3.55, 4.09, 15.66], [1.77, 5.12, 17.45], [3.55, 4.09, 20.98], [1.77, 5.12, 22.78], [3.55, 4.09, 24.57], [1.78, 5.11, 28.09], [0.01, 4.1, 29.89], [1.78, 5.13, 31.68], [1.77, 7.17, 6.8], [3.54, 8.19, 8.59], [1.77, 7.16, 10.39], [0.0, 8.19, 13.86], [1.77, 7.17, 15.66], [0.0, 8.19, 17.45], [1.77, 7.17, 20.98], [0.0, 8.19, 22.78], [1.77, 7.17, 24.57], [0.01, 8.18, 28.07], [1.78, 7.17, 29.87], [0.01, 8.18, 31.67], [3.54, 10.24, 6.8], [1.77, 11.26, 8.59], [3.54, 10.24, 10.39], [1.77, 11.26, 13.86], [3.55, 10.24, 15.66], [1.77, 11.26, 17.45], [3.55, 10.24, 20.98], [1.77, 11.26, 22.78], [3.55, 10.24, 24.57], [1.78, 11.25, 28.07], [0.01, 10.23, 29.86], [1.78, 11.24, 31.67], [0.05, 9.96, 57.98], [1.82, 12.0, 57.82], [0.05, 9.96, 55.95], [0.05, 7.91, 56.01], [1.82, 7.91, 54.09], [0.05, 9.96, 53.91], [1.82, 7.91, 51.65], [0.05, 9.96, 51.48], [1.82, 7.91, 49.61], [1.82, 9.96, 49.61], [0.05, 9.96, 47.74], [1.82, 7.91, 47.57], [0.05, 9.96, 45.29], [1.82, 12.01, 45.12], [0.05, 9.96, 43.25], [0.05, 7.91, 43.25], [1.82, 7.91, 41.38], [0.05, 9.96, 41.21], [1.82, 11.99, 38.96], [0.06, 9.96, 38.77], [1.82, 12.01, 36.91], [1.87, 9.96, 36.83], [0.07, 9.96, 35.02], [1.82, 12.03, 34.89], [0.05, 5.87, 57.98], [1.82, 7.91, 57.82], [0.05, 5.87, 55.95], [0.05, 3.82, 56.01], [1.82, 3.82, 54.09], [0.05, 5.87, 53.91], [1.82, 3.82, 51.65], [0.05, 5.87, 51.48], [1.82, 3.82, 49.61], [1.82, 5.87, 49.61], [0.05, 5.87, 47.74], [1.82, 3.82, 47.57], [0.05, 5.87, 45.29], [1.82, 7.91, 45.12], [0.05, 5.87, 43.25], [0.05, 3.82, 43.25], [1.82, 3.82, 41.38], [0.05, 5.87, 41.21], [1.82, 7.92, 38.95], [0.05, 5.87, 38.77], [1.82, 7.92, 36.89], [1.84, 5.87, 36.84], [0.05, 5.87, 35.02], [1.82, 7.91, 34.87], [0.05, 1.77, 57.98], [1.82, 3.82, 57.82], [0.05, 1.77, 55.95], [0.05, 12.01, 56.01], [1.82, 12.01, 54.09], [0.05, 1.77, 53.91], [1.82, 12.01, 51.65], [0.05, 1.77, 51.48], [1.82, 12.01, 49.61], [1.82, 1.77, 49.61], [0.05, 1.77, 47.74], [1.82, 12.01, 47.57], [0.05, 1.77, 45.29], [1.82, 3.82, 45.12], [0.05, 1.77, 43.25], [0.05, 12.01, 43.25], [1.82, 12.01, 41.38], [0.05, 1.77, 41.21], [1.82, 3.84, 38.96], [0.04, 1.77, 38.79], [1.82, 3.82, 36.91], [1.82, 1.77, 36.93], [0.04, 1.78, 35.09], [1.82, 3.8, 34.89]], "largest_force_eV_per_A": 0.013}, "notes_on_the_results": {"warnings": ["In r²SCAN's narrower gaps the two crystals' bands overlap, so charge that passes between them may make the offsets too small."]}, "run_times": ["structure search with the learned potential PET-MAD and D3 (120 atoms): 153 s on 16 vCPUs (AMD EPYC).", "r²SCAN+rVV10 potentials and edges of a bulk crystal in our DFT code, 2 runs (6 atoms): 4 to 5 s each on 16 vCPUs (AMD EPYC).", "HSE06 band edges of a bulk crystal in our DFT code, 2 runs (6 atoms): 12 to 31 s each on 16 vCPUs (AMD EPYC, Intel Xeon).", "r²SCAN+rVV10 relaxation of a slab in our DFT code, 3 runs (48 to 120 atoms): 31 to 907 s each on 16 vCPUs (AMD EPYC).", "r²SCAN+rVV10 single point of a slab in our DFT code, 3 runs (48 to 120 atoms): 30 to 343 s each on 16 vCPUs (AMD EPYC)."]}